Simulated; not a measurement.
{"material": "Fd-3m Gd₂Sn₂O₇(110) on Pna2₁ LiB₃O₅(100)", "family": "junctions of semiconductors and insulators", "design": {"substrate": "LiB3O5", "film": "Gd2Sn2O7", "fit": 1}, "method": "One abrupt interface between two stoichiometric slabs in vacuum, at 0 K, with the film strained to the substrate. Indices are on the axes of each space group's standard setting. Each crystal was relaxed beforehand in r²SCAN+rVV10 in VASP. The learned potential PET-MAD ranked its faces and endings, and with D3 chose the arrangement, and but for magnetic metals and some other magnets set the film's thinning and inner displacements and each slab's far face, which DFT holds as they are. r²SCAN+rVV10 in our DFT code (PAW, 480 eV, dipole correction) relaxed up to 6 Å on each side of the interface, and the same atoms of each slab alone, for up to three pairs of endings. The values are those of the pair with the highest work of separation less the cost of its two cuts, which is the potential's less what the bare slabs gain in DFT. Band edges are those of the unstrained bulk crystals in HSE06, plus any spin–orbit shift from r²SCAN in VASP, lined up by the atoms' potentials in each slab's middle, and followed to the interface along any field there.", "check_against_measurements": {"summary": "The valence offsets were compared with published measurements on 103 pairs, whatever face was measured, and the conduction offsets on 40, many of them derived from measured gaps. They were 0.91 and 0.93 eV off (root mean square). Half of the valence offsets were within 0.38 eV, but 19 missed by over 1 eV, and the worst by 3.9 eV. Sorted afterwards, those with a face that is said to be made neutral by a partly filled plane, or with a warning of a field, did no better than predicting no change, and those with a gap of over 6 eV were about 1.2 eV off. The work and the dipole are unchecked. About a fifth of the library was added after this comparison: most of its magnets, ordered alloys and semimetals, every crystal of over 24 atoms, and those with Pr, Nd or a noble gas.", "properties": {"valence offset": {"bar": "missed, with a mean error in a change of 0.92 eV, against a bar of 0.35 and 1.76 for predicting no change", "least_change_taken_as_resolved": "0.95 eV"}, "conduction offset": {"bar": "missed, with a mean error in a change of 0.70 eV, against a bar of 0.35 and 1.42 for predicting no change", "least_change_taken_as_resolved": "0.95 eV"}}}, "known_limit": "Where our DFT code holds a lanthanide's 4f shell in the core, it uses pslibrary's PAW files with an added f projector. That projector was set by agreement with VASP, so a repeat in VASP isn't wholly independent.", "warnings": ["The 4f electrons of Gd are held in the core, as for a trivalent atom, by pslibrary's PAW files with an added f projector that was set by agreement with VASP.", "Only those faces of LiB₃O₅ that have small cells were tried, so it may have one of lower energy.", "Nothing tests how far the two crystals would react in time, or whether this interface could be grown. Other faces, endings or oxygen contents can give very different values."], "caution": "Some of these results are doubtful; see the notes after them.", "substrate": {"formula": "LiB3O5", "space_group": "Pna2_1", "lattice_lengths_A": [8.302, 7.328, 5.168], "face": "(100)", "cells_in_the_ending": 1, "outer_planes_before_relaxing": "O, B at 0.4 Å, BO at 0.7 Å, LiO₂ at 1.2 Å (the cut goes through a plane of O₂, and leaves it partly filled, with O)", "on_the_relaxed_bare_face": "each element's outermost atom lies at a depth of 0.0 Å for O, 0.7 Å for B and 1.4 Å for Li", "hse06_gap_eV": 8.42, "r2scan_rvv10_gap_without_spin_orbit_coupling_eV": 7.15, "spin_orbit_coupling_included": false, "bare_ionisation_energy_eV": 8.86, "bare_electron_affinity_eV": 0.44}, "film": {"formula": "Gd2Sn2O7", "space_group": "Fd-3m", "lattice_lengths_A": [10.43, 10.43, 10.43], "face": "(110)", "cells_in_the_ending": 1, "outer_planes_before_relaxing": "GdSnO₂, O₂ at 0.6 Å, Gd₂Sn₂O₆ at 2.1 Å (the cut goes through a plane of Gd₂Sn₂O₄, and leaves it partly filled, with GdSnO₂)", "on_the_relaxed_bare_face": "each element's outermost atom lies at a depth of 0.0 Å for O, 0.3 Å for Gd and 0.3 Å for Sn", "note": "The lattice lengths are the unstrained crystal's, and the bare levels the strained film's.", "hse06_gap_eV": 4.56, "r2scan_rvv10_gap_without_spin_orbit_coupling_eV": 3.6, "spin_orbit_coupling_included": true, "bare_ionisation_energy_eV": 7.07, "bare_electron_affinity_eV": 2.52}, "fit": "1 cell of Gd₂Sn₂O₇(110) on 2 of LiB₃O₅(100), with [1-10] along [010], in 75.7 Å² and 290 atoms; the film is strained by −0.6% and −0.9% in the plane and +0.7% along its normal", "values": {"valence_offset_eV": 0.56, "conduction_offset_eV": -3.3, "work_of_separation_J_per_m2": 1.03, "shortest_distance_across_A": 1.43, "interface_dipole_eV": -1.23, "alignment": "straddling (type I), with the lower conduction edge in Gd₂Sn₂O₇ and the higher valence edge in Gd₂Sn₂O₇"}, "standard_errors": {}, "definitions": {"valence_offset_eV": "The film's valence edge less the substrate's.", "conduction_offset_eV": "The film's conduction edge less the substrate's.", "work_of_separation_J_per_m2": "The energy to part the interface into two relaxed slabs, with the film still strained.", "shortest_distance_across_A": "The shortest distance between an atom of the substrate and one of the film.", "interface_dipole_eV": "How far joining raises the film's levels against the substrate's, from where a common vacuum level puts them."}, "search": ["the learned potential PET-MAD, with D3's dispersion, relaxed 32 placings of 2 pairs of endings, and has a work of separation of 0.98 J/m² for this one", "LiB₃O₅ ends, before relaxing and in one cell of its face, in O, B at 0.4 Å, BO at 0.7 Å, LiO₂ at 1.2 Å (the cut goes through a plane of O₂, and leaves it partly filled, with O)", "Gd₂Sn₂O₇ ends, before relaxing and in one cell of its face, in GdSnO₂, O₂ at 0.6 Å, Gd₂Sn₂O₆ at 2.1 Å (the cut goes through a plane of Gd₂Sn₂O₄, and leaves it partly filled, with GdSnO₂)", "the potential has no spin, and was given Y in place of Gd"], "other_endings": ["in the same DFT with LiB₃O₅ ending in LiO, B at 1.1 Å, O₂ at 1.6 Å, BO at 2.3 Å (the cut goes through a plane of LiO₂, and leaves it partly filled, with LiO), which ranks 0.51 J/m² behind: valence offset +1.39 eV, conduction offset −2.47 eV, dipole −0.65 eV and work of separation 0.57 J/m², with a bare ionisation energy of 9.12 eV for LiB₃O₅ and O–Li nearest across (its joined cell's furthest atom, of Li, moved 1.22 Å; less sure, for a rearranged joined cell)"], "bonding": "shortest distance across 1.43 Å (O–B, the film's atom first); contacts within 1.17 times their covalent radii and 0.7 Å of both atoms' shortest: O–B 1.3 per nm² at 1.43 Å, O–Li 1.3 per nm² at 1.95 Å, Gd–O 4.0 per nm² at 2.39–2.70 Å, Gd–B 1.3 per nm² at 2.87 Å", "structure": {"cell_A": [[0.0, 7.328, 0.0], [-10.336, 0.0, 0.0], [0.0, 0.0, 53.76]], "symbols": "O B B O O O Li O B B O Li O O O B B O O B B O O O Li O B B O Li O O O B B O O B B O O O Li O B B O Li O O O B B O O B B O O O Li O B B O Li O O O B B O O B B O O O Li O B B O Li O O O B B O O B B O O O Li O B B O Li O O O B B O O B B O O O Li O B B O Li O O O B B O O B B O O O Li O B B O Li O O O B B O O B B O O O Li O B B O Li O O O B B O O B B O O O Li O B B O Li O O O B B O O O Gd Sn O O Gd Gd Sn Sn O O O O O O O O O O Gd Gd Sn Sn O O O O Gd Gd Sn Sn O O O O O O O O O O Gd Gd Sn Sn O O O O Gd Gd Sn Sn O O O O O O O O O O Gd Gd Sn Sn O O O O Gd Gd Sn Sn O O O O O O O O O O Gd Gd Sn Sn O O O O Gd Gd Sn Sn O O O O O O O O Gd Sn O O", "substrate_atoms": 180, "positions_from_the_learned_potential_A": [[-1.49, 0.76, 6.76], [-2.2, 7.09, 7.33], [-1.75, 2.06, 7.23], [-0.91, 3.02, 7.45], [-1.58, 5.86, 7.59], [-3.46, 7.28, 7.85], [-2.41, 4.11, 7.98], [-3.11, 2.29, 7.66], [-3.7, 1.24, 8.3], [-0.75, 6.06, 8.68], [-4.95, 5.12, 8.99], [-0.1, 3.16, 9.11], [-0.91, 7.16, 9.43], [-4.37, 1.46, 9.45], [-2.91, 4.6, 9.89], [-3.93, 5.5, 9.86], [-4.98, 0.37, 10.23], [-3.98, 6.66, 10.57], [-1.39, 2.99, 10.73], [-2.31, 4.08, 11.11], [-1.38, 1.84, 11.45], [-0.36, 0.92, 11.46], [-1.56, 5.17, 11.77], [-3.37, 3.64, 12.02], [-2.59, 6.84, 12.04], [-2.44, 1.47, 12.26], [-3.34, 2.45, 12.67], [-0.76, 4.88, 12.83], [-5.02, 5.86, 13.24], [-0.01, 0.49, 13.46], [-0.78, 3.69, 13.48], [-4.14, 2.15, 13.73], [-2.94, 6.41, 14.04], [-3.95, 5.49, 14.04], [-4.89, 3.25, 14.39], [-3.95, 4.33, 14.75], [-1.36, 0.67, 14.9], [-2.31, 6.91, 15.26], [-1.37, 1.83, 15.61], [-0.35, 2.75, 15.61], [-1.56, 5.82, 15.92], [-3.37, 0.03, 16.17], [-2.59, 4.15, 16.19], [-2.44, 2.2, 16.41], [-3.34, 1.21, 16.82], [-0.76, 6.12, 16.98], [-5.02, 5.13, 17.39], [-0.01, 3.17, 17.61], [-0.78, 7.3, 17.63], [-4.14, 1.51, 17.88], [-2.94, 4.58, 18.19], [-3.95, 5.5, 18.19], [-4.89, 0.42, 18.54], [-3.95, 6.66, 18.9], [-1.36, 2.99, 19.05], [-2.31, 4.08, 19.41], [-1.37, 1.83, 19.76], [-0.35, 0.92, 19.76], [-1.56, 5.17, 20.07], [-3.37, 3.64, 20.32], [-2.59, 6.84, 20.35], [-2.44, 1.47, 20.56], [-3.34, 2.45, 20.97], [-0.76, 4.88, 21.13], [-5.02, 5.86, 21.54], [-0.01, 0.49, 21.76], [-0.78, 3.69, 21.78], [-4.15, 2.15, 22.03], [-2.96, 6.42, 22.38], [-3.96, 5.49, 22.35], [-4.91, 3.25, 22.68], [-3.95, 4.32, 23.02], [-1.4, 0.66, 23.27], [-2.32, 6.86, 23.63], [-1.43, 1.82, 23.95], [-0.41, 2.73, 23.89], [-1.6, 5.79, 24.24], [-3.4, 0.02, 24.53], [-2.66, 4.17, 24.46], [-2.48, 2.19, 24.8], [-3.43, 1.21, 25.15], [-1.33, 5.76, 25.67], [-4.74, 5.19, 25.64], [-10.07, 3.1, 25.64], [-1.0, 7.14, 26.14], [-4.36, 1.51, 26.12], [-2.5, 5.15, 26.32], [-3.7, 5.76, 26.43], [-4.99, 0.41, 26.93], [-3.97, 6.77, 27.28], [-6.66, 0.76, 6.76], [-7.37, 7.09, 7.33], [-6.92, 2.06, 7.23], [-6.08, 3.02, 7.45], [-6.75, 5.86, 7.59], [-8.63, 7.28, 7.85], [-7.58, 4.11, 7.98], [-8.27, 2.29, 7.66], [-8.87, 1.24, 8.3], [-5.92, 6.06, 8.68], [-10.12, 5.12, 8.99], [-5.27, 3.16, 9.11], [-6.07, 7.16, 9.43], [-9.54, 1.46, 9.45], [-8.08, 4.6, 9.89], [-9.1, 5.5, 9.86], [-10.15, 0.37, 10.23], [-9.15, 6.66, 10.57], [-6.55, 2.99, 10.73], [-7.48, 4.08, 11.11], [-6.54, 1.84, 11.45], [-5.53, 0.92, 11.46], [-6.73, 5.17, 11.77], [-8.53, 3.64, 12.02], [-7.76, 6.84, 12.04], [-7.61, 1.47, 12.26], [-8.51, 2.45, 12.67], [-5.92, 4.88, 12.83], [-10.19, 5.86, 13.24], [-5.18, 0.49, 13.46], [-5.95, 3.69, 13.48], [-9.31, 2.15, 13.73], [-8.1, 6.41, 14.04], [-9.12, 5.49, 14.04], [-10.06, 3.25, 14.39], [-9.11, 4.33, 14.75], [-6.53, 0.67, 14.9], [-7.48, 6.91, 15.26], [-6.53, 1.83, 15.61], [-5.52, 2.75, 15.61], [-6.73, 5.82, 15.92], [-8.53, 0.03, 16.17], [-7.76, 4.15, 16.19], [-7.61, 2.2, 16.41], [-8.51, 1.21, 16.82], [-5.92, 6.12, 16.98], [-10.19, 5.13, 17.39], [-5.18, 3.17, 17.61], [-5.95, 7.3, 17.63], [-9.31, 1.51, 17.88], [-8.1, 4.58, 18.19], [-9.12, 5.5, 18.19], [-10.06, 0.42, 18.54], [-9.11, 6.66, 18.9], [-6.53, 2.99, 19.05], [-7.48, 4.08, 19.41], [-6.53, 1.83, 19.76], [-5.52, 0.92, 19.76], [-6.73, 5.17, 20.07], [-8.53, 3.64, 20.32], [-7.76, 6.84, 20.35], [-7.61, 1.47, 20.56], [-8.51, 2.45, 20.97], [-5.92, 4.88, 21.13], [-10.19, 5.86, 21.54], [-5.18, 0.49, 21.76], [-5.95, 3.69, 21.78], [-9.31, 2.15, 22.04], [-8.05, 6.34, 22.35], [-9.12, 5.47, 22.36], [-10.09, 3.24, 22.69], [-9.14, 4.32, 23.07], [-6.49, 0.64, 23.22], [-7.38, 6.83, 23.56], [-6.49, 1.79, 23.96], [-5.57, 2.77, 23.89], [-6.53, 5.78, 24.18], [-8.45, 7.24, 24.46], [-7.57, 4.11, 24.44], [-7.53, 2.06, 24.87], [-8.45, 1.07, 25.11], [-5.81, 6.03, 25.3], [-0.2, 4.85, 25.91], [-4.96, 3.37, 26.38], [-6.1, 7.05, 26.17], [-9.45, 1.33, 26.06], [-8.17, 4.55, 26.2], [-9.29, 5.24, 26.3], [-10.07, 0.11, 26.42], [-9.2, 6.5, 26.94], [-5.78, 0.62, 47.0], [-5.77, 4.04, 47.0], [-7.09, 6.0, 46.7], [-6.89, 2.33, 46.74], [-8.35, 3.82, 46.58], [-8.35, 0.84, 46.59], [-4.51, 4.17, 44.97], [-4.52, 0.49, 44.97], [-9.59, 4.08, 45.01], [-9.59, 0.59, 45.01], [-5.99, 5.99, 44.92], [-3.37, 2.33, 44.88], [-0.23, 2.33, 45.06], [-9.09, 5.99, 45.38], [-6.18, 2.33, 44.89], [-3.1, 5.99, 45.05], [-8.36, 3.94, 43.41], [-0.64, 4.45, 43.56], [-0.64, 0.21, 43.57], [-8.36, 0.71, 43.41], [-1.98, 2.33, 43.25], [-6.99, 5.99, 43.0], [-7.09, 2.33, 43.11], [-1.98, 6.0, 43.3], [-5.81, 0.75, 42.83], [-3.19, 0.23, 42.83], [-3.19, 4.43, 42.83], [-5.81, 3.9, 42.84], [-9.68, 0.5, 41.31], [-9.68, 4.16, 41.31], [-4.51, 0.5, 41.31], [-4.51, 4.16, 41.31], [-0.64, 2.33, 41.31], [-8.38, 5.99, 41.31], [-5.42, 5.99, 41.31], [-3.6, 2.33, 41.31], [-1.02, 6.0, 41.31], [-8.0, 2.32, 41.31], [-3.21, 0.23, 39.73], [-5.8, 0.77, 39.74], [-5.8, 3.89, 39.74], [-3.22, 4.44, 39.73], [-7.09, 6.0, 39.45], [-1.93, 2.33, 39.45], [-1.92, 5.99, 39.45], [-7.09, 2.33, 39.45], [-0.64, 4.43, 39.17], [-8.38, 3.89, 39.17], [-8.39, 0.78, 39.17], [-0.63, 0.22, 39.17], [-4.51, 4.16, 37.6], [-4.51, 0.5, 37.6], [-9.68, 4.16, 37.6], [-9.68, 0.5, 37.6], [-5.81, 5.99, 37.6], [-3.21, 2.33, 37.6], [-0.25, 2.33, 37.59], [-8.77, 6.0, 37.6], [-6.19, 2.34, 37.6], [-2.83, 5.98, 37.6], [-8.38, 3.89, 36.02], [-0.64, 4.43, 36.02], [-0.63, 0.22, 36.02], [-8.39, 0.77, 36.02], [-1.93, 2.33, 35.74], [-7.09, 5.99, 35.74], [-7.09, 2.33, 35.74], [-1.92, 6.0, 35.74], [-5.8, 0.77, 35.46], [-3.21, 0.23, 35.46], [-3.22, 4.44, 35.46], [-5.8, 3.89, 35.46], [-9.73, 0.48, 33.91], [-9.73, 4.18, 33.93], [-4.49, 0.51, 33.91], [-4.49, 4.15, 33.91], [-0.65, 2.33, 33.88], [-8.4, 5.99, 33.93], [-5.41, 6.0, 33.91], [-3.6, 2.33, 33.93], [-1.05, 6.0, 33.84], [-8.03, 2.33, 33.9], [-3.2, 0.24, 32.36], [-5.8, 0.76, 32.37], [-5.81, 3.91, 32.37], [-3.21, 4.42, 32.36], [-6.98, 6.0, 32.18], [-2.0, 2.32, 31.95], [-2.0, 5.99, 31.91], [-7.1, 2.33, 32.11], [-0.69, 4.42, 31.69], [-8.38, 3.97, 31.83], [-8.37, 0.7, 31.82], [-0.66, 0.21, 31.65], [-4.55, 4.18, 30.27], [-4.51, 0.46, 30.25], [-9.64, 4.09, 30.28], [-9.58, 0.58, 30.23], [-6.08, 5.99, 30.16], [-3.4, 2.33, 30.33], [-0.23, 2.32, 30.12], [-9.23, 6.0, 29.78], [-6.19, 2.34, 30.32], [-3.13, 5.97, 30.19], [-8.37, 3.83, 28.78], [-8.22, 0.85, 28.75], [-7.31, 5.85, 28.26], [-6.97, 2.39, 28.51], [-5.56, 0.92, 28.14], [-5.76, 3.94, 28.05]], "relaxed_positions_A": [[-1.49, 0.76, 6.76], [-2.2, 7.09, 7.33], [-1.75, 2.06, 7.23], [-0.91, 3.02, 7.45], [-1.58, 5.86, 7.59], [-3.46, 7.28, 7.85], [-2.41, 4.11, 7.98], [-3.11, 2.29, 7.66], [-3.7, 1.24, 8.3], [-0.75, 6.06, 8.68], [-4.95, 5.12, 8.99], [-0.1, 3.16, 9.11], [-0.91, 7.16, 9.43], [-4.37, 1.46, 9.45], [-2.91, 4.6, 9.89], [-3.93, 5.5, 9.86], [-4.98, 0.37, 10.23], [-3.98, 6.66, 10.57], [-1.39, 2.99, 10.73], [-2.31, 4.08, 11.11], [-1.38, 1.84, 11.45], [-0.36, 0.92, 11.46], [-1.56, 5.17, 11.77], [-3.37, 3.64, 12.02], [-2.59, 6.84, 12.04], [-2.44, 1.47, 12.26], [-3.34, 2.45, 12.67], [-0.76, 4.88, 12.83], [-5.02, 5.86, 13.24], [-0.01, 0.49, 13.46], [-0.78, 3.69, 13.48], [-4.14, 2.15, 13.73], [-2.94, 6.41, 14.04], [-3.95, 5.49, 14.04], [-4.89, 3.25, 14.39], [-3.95, 4.33, 14.75], [-1.36, 0.67, 14.9], [-2.31, 6.91, 15.26], [-1.37, 1.83, 15.61], [-0.35, 2.75, 15.61], [-1.56, 5.82, 15.92], [-3.37, 0.03, 16.17], [-2.59, 4.15, 16.19], [-2.44, 2.2, 16.41], [-3.34, 1.21, 16.82], [-0.76, 6.12, 16.98], [-5.02, 5.13, 17.39], [-0.01, 3.17, 17.61], [-0.78, 7.3, 17.63], [-4.14, 1.51, 17.88], [-2.94, 4.58, 18.19], [-3.95, 5.5, 18.19], [-4.89, 0.42, 18.54], [-3.95, 6.66, 18.9], [-1.36, 2.99, 19.05], [-2.31, 4.08, 19.41], [-1.37, 1.83, 19.76], [-0.35, 0.92, 19.76], [-1.56, 5.17, 20.07], [-3.37, 3.64, 20.32], [-2.59, 6.84, 20.35], [-2.44, 1.47, 20.56], [-3.34, 2.45, 20.97], [-0.76, 4.88, 21.13], [-5.02, 5.86, 21.54], [-0.01, 0.49, 21.76], [-0.78, 3.69, 21.78], [-4.15, 2.15, 22.03], [-2.97, 6.43, 22.39], [-3.96, 5.49, 22.36], [-4.91, 3.25, 22.68], [-3.95, 4.32, 23.03], [-1.39, 0.65, 23.29], [-2.32, 6.86, 23.64], [-1.42, 1.81, 23.96], [-0.4, 2.73, 23.9], [-1.61, 5.78, 24.26], [-3.41, 0.02, 24.54], [-2.65, 4.16, 24.44], [-2.47, 2.19, 24.82], [-3.43, 1.21, 25.16], [-1.34, 5.76, 25.69], [-4.76, 5.19, 25.64], [-10.05, 3.1, 25.65], [-1.01, 7.14, 26.16], [-4.35, 1.52, 26.14], [-2.52, 5.15, 26.36], [-3.72, 5.76, 26.45], [-5.01, 0.43, 26.92], [-4.01, 6.77, 27.31], [-6.66, 0.76, 6.76], [-7.37, 7.09, 7.33], [-6.92, 2.06, 7.23], [-6.08, 3.02, 7.45], [-6.75, 5.86, 7.59], [-8.63, 7.28, 7.85], [-7.58, 4.11, 7.98], [-8.27, 2.29, 7.66], [-8.87, 1.24, 8.3], [-5.92, 6.06, 8.68], [-10.12, 5.12, 8.99], [-5.27, 3.16, 9.11], [-6.07, 7.16, 9.43], [-9.54, 1.46, 9.45], [-8.08, 4.6, 9.89], [-9.1, 5.5, 9.86], [-10.15, 0.37, 10.23], [-9.15, 6.66, 10.57], [-6.55, 2.99, 10.73], [-7.48, 4.08, 11.11], [-6.54, 1.84, 11.45], [-5.53, 0.92, 11.46], [-6.73, 5.17, 11.77], [-8.53, 3.64, 12.02], [-7.76, 6.84, 12.04], [-7.61, 1.47, 12.26], [-8.51, 2.45, 12.67], [-5.92, 4.88, 12.83], [-10.19, 5.86, 13.24], [-5.18, 0.49, 13.46], [-5.95, 3.69, 13.48], [-9.31, 2.15, 13.73], [-8.1, 6.41, 14.04], [-9.12, 5.49, 14.04], [-10.06, 3.25, 14.39], [-9.11, 4.33, 14.75], [-6.53, 0.67, 14.9], [-7.48, 6.91, 15.26], [-6.53, 1.83, 15.61], [-5.52, 2.75, 15.61], [-6.73, 5.82, 15.92], [-8.53, 0.03, 16.17], [-7.76, 4.15, 16.19], [-7.61, 2.2, 16.41], [-8.51, 1.21, 16.82], [-5.92, 6.12, 16.98], [-10.19, 5.13, 17.39], [-5.18, 3.17, 17.61], [-5.95, 7.3, 17.63], [-9.31, 1.51, 17.88], [-8.1, 4.58, 18.19], [-9.12, 5.5, 18.19], [-10.06, 0.42, 18.54], [-9.11, 6.66, 18.9], [-6.53, 2.99, 19.05], [-7.48, 4.08, 19.41], [-6.53, 1.83, 19.76], [-5.52, 0.92, 19.76], [-6.73, 5.17, 20.07], [-8.53, 3.64, 20.32], [-7.76, 6.84, 20.35], [-7.61, 1.47, 20.56], [-8.51, 2.45, 20.97], [-5.92, 4.88, 21.13], [-10.19, 5.86, 21.54], [-5.18, 0.49, 21.76], [-5.95, 3.69, 21.78], [-9.31, 2.16, 22.04], [-8.05, 6.34, 22.34], [-9.12, 5.47, 22.36], [-10.09, 3.24, 22.69], [-9.14, 4.32, 23.08], [-6.49, 0.65, 23.22], [-7.39, 6.84, 23.55], [-6.49, 1.79, 23.96], [-5.57, 2.78, 23.9], [-6.55, 5.78, 24.17], [-8.46, 7.24, 24.46], [-7.6, 4.12, 24.42], [-7.53, 2.06, 24.87], [-8.46, 1.07, 25.11], [-5.81, 6.03, 25.28], [-0.22, 4.84, 25.94], [-4.98, 3.37, 26.34], [-6.11, 7.08, 26.12], [-9.46, 1.32, 26.05], [-8.2, 4.52, 26.2], [-9.31, 5.23, 26.31], [-10.08, 0.11, 26.42], [-9.21, 6.49, 26.95], [-5.75, 0.63, 47.03], [-5.75, 4.05, 47.03], [-7.07, 6.0, 46.73], [-6.86, 2.34, 46.78], [-8.33, 3.82, 46.61], [-8.33, 0.85, 46.62], [-4.49, 4.18, 45.0], [-4.49, 0.5, 45.0], [-9.57, 4.08, 45.04], [-9.57, 0.59, 45.04], [-5.97, 6.0, 44.95], [-3.34, 2.34, 44.91], [-0.21, 2.34, 45.09], [-9.07, 6.0, 45.41], [-6.16, 2.33, 44.92], [-3.08, 6.0, 45.08], [-8.34, 3.95, 43.44], [-0.62, 4.46, 43.6], [-0.62, 0.22, 43.6], [-8.34, 0.72, 43.45], [-1.96, 2.34, 43.28], [-6.96, 6.0, 43.04], [-7.06, 2.34, 43.15], [-1.95, 6.0, 43.33], [-5.79, 0.76, 42.87], [-3.17, 0.24, 42.87], [-3.17, 4.44, 42.87], [-5.79, 3.91, 42.87], [-9.66, 0.51, 41.34], [-9.65, 4.17, 41.34], [-4.49, 0.51, 41.34], [-4.49, 4.17, 41.34], [-0.62, 2.34, 41.34], [-8.36, 6.0, 41.34], [-5.4, 6.0, 41.34], [-3.58, 2.34, 41.34], [-1.0, 6.01, 41.34], [-7.97, 2.33, 41.34], [-3.19, 0.24, 39.77], [-5.78, 0.78, 39.77], [-5.77, 3.89, 39.77], [-3.2, 4.45, 39.77], [-7.07, 6.0, 39.49], [-1.9, 2.34, 39.48], [-1.9, 6.0, 39.48], [-7.07, 2.34, 39.48], [-0.61, 4.44, 39.2], [-8.36, 3.9, 39.2], [-8.37, 0.78, 39.2], [-0.6, 0.23, 39.2], [-4.49, 4.17, 37.63], [-4.49, 0.51, 37.63], [-9.65, 4.17, 37.63], [-9.65, 0.51, 37.63], [-5.79, 6.0, 37.63], [-3.19, 2.34, 37.63], [-0.23, 2.34, 37.63], [-8.75, 6.01, 37.63], [-6.17, 2.35, 37.63], [-2.81, 5.99, 37.63], [-8.36, 3.9, 36.06], [-0.61, 4.44, 36.06], [-0.6, 0.23, 36.06], [-8.37, 0.78, 36.05], [-1.9, 2.34, 35.77], [-7.07, 6.0, 35.77], [-7.07, 2.34, 35.77], [-1.9, 6.0, 35.77], [-5.78, 0.77, 35.49], [-3.19, 0.24, 35.49], [-3.2, 4.45, 35.49], [-5.77, 3.89, 35.49], [-9.71, 0.49, 33.92], [-9.7, 4.19, 33.94], [-4.46, 0.52, 33.93], [-4.46, 4.16, 33.93], [-0.63, 2.34, 33.89], [-8.37, 6.0, 33.94], [-5.37, 6.0, 33.93], [-3.6, 2.34, 33.95], [-1.03, 6.01, 33.87], [-7.98, 2.34, 33.93], [-3.18, 0.25, 32.38], [-5.77, 0.77, 32.38], [-5.77, 3.91, 32.38], [-3.18, 4.43, 32.39], [-6.96, 6.01, 32.17], [-1.96, 2.33, 31.96], [-1.97, 6.0, 31.94], [-7.05, 2.34, 32.13], [-0.66, 4.45, 31.7], [-8.35, 3.96, 31.84], [-8.34, 0.73, 31.83], [-0.64, 0.22, 31.66], [-4.52, 4.19, 30.22], [-4.47, 0.46, 30.21], [-9.61, 4.11, 30.3], [-9.56, 0.59, 30.25], [-6.04, 6.01, 30.14], [-3.35, 2.34, 30.28], [-0.2, 2.34, 30.17], [-9.16, 6.02, 29.84], [-6.19, 2.35, 30.31], [-3.07, 5.98, 30.2], [-8.36, 3.85, 28.79], [-8.23, 0.87, 28.76], [-7.29, 5.9, 28.24], [-6.98, 2.42, 28.51], [-5.61, 0.92, 28.12], [-5.75, 3.94, 28.03]], "largest_force_eV_per_A": 0.076}, "notes_on_the_results": {"warnings": ["LiB₃O₅'s bare levels, and so the dipole, are those of its partly filled plane, and may be far from a real surface's. So may the line-up, where the crystals hardly bond.", "Gd₂Sn₂O₇'s bare levels, and so the dipole, are those of its partly filled plane, and may be far from a real surface's. So may the line-up, where the crystals hardly bond."]}, "run_times": ["structure search with the learned potential PET-MAD and D3 (290 atoms): 1,304 s on 16 vCPUs (AMD EPYC).", "r²SCAN+rVV10 potentials and edges of a bulk crystal in our DFT code (36 atoms): 8 s on 16 vCPUs (AMD EPYC).", "HSE06 band edges of a bulk crystal in our DFT code (36 atoms): 11 s on 60 vCPUs (AMD EPYC).", "r²SCAN+rVV10 potentials and edges of a bulk crystal in our DFT code (22 atoms): 8 s on 16 vCPUs (AMD EPYC).", "HSE06 band edges of a bulk crystal in our DFT code (22 atoms): 67 s on 60 vCPUs (AMD EPYC).", "r²SCAN+rVV10 relaxation of a slab in our DFT code, 3 runs (110 to 290 atoms): 496 to 3,031 s each on 16 vCPUs (AMD EPYC, Intel Xeon).", "r²SCAN+rVV10 single point of a slab in our DFT code, 3 runs (110 to 290 atoms): 438 to 1,351 s each on 16 vCPUs (AMD EPYC, Intel Xeon).", "r²SCAN+rVV10 relaxation of a slab in our DFT code, 2 runs (180 atoms): 157 to 169 s each on 16 vCPUs (AMD EPYC, Intel Xeon).", "r²SCAN+rVV10 single point of a slab in our DFT code, 2 runs (180 atoms): 56 to 59 s each on 16 vCPUs (AMD EPYC)."]}